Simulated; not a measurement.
{"property": "energy of slip along a plane", "host": "BN", "host_structure": "wurtzite", "slip": "slip by [0 0 0 1] on (1 0 -1 0)", "series": ["The slip by [0 0 0 1] on (1 0 -1 0) in wurtzite crystals", "Slip in wurtzite BN"], "definition": "It's the generalised stacking-fault energy: the excess over the perfect crystal, for each unit of area, as the crystal above a plane slips on that below. Its highest value is the unstable fault energy, and isn't a dislocation's Peierls barrier. On the straight path the atoms and the cell relax only along the normal. Its second half mirrors its first. On the free path they also relax sideways, at right angles to the vector. No atom relaxes along the vector, and the plane keeps its smallest cell, so a lower route may exist. Where the plane has unlike gaps between its layers of atoms, the curve is for one of them, which the structure shows.", "method": "r²SCAN, with plane waves and PAW, in a leaning periodic cell of 40 atoms with no vacuum, and one slip plane in its 22 Å. The learned potential PET-MAD mapped 165 shifts, up to 1.5 Å to either side of the straight path. Its lowest route gave the free path's starts. The plane waves faded out smoothly about a cutoff of 510 eV, with Gaussian smearing of 0.05 eV, and energies are taken to zero width. It was relaxed on 11×7×1 k-points, and its energy is on 18×11×1. The DFT code's search for lower electronic states ran on each final structure, and included magnetic ones. HSE06, PBEsol and LDA repeated the highest points as single points on r²SCAN's structures, at 480, 480 and 480 eV. The structures were scaled by 0.999 for PBEsol and 0.992 for LDA, which brings the pure host to that functional's own volume. HSE06 took the coarser mesh, and its energies add r²SCAN's change from that to the finer one. There is no spin–orbit coupling, and no vibration or temperature. Neighbours are listed out to 1.90 Å, or to 1.22 times the nearest one's distance if that is more.", "known_errors": "The energy of slip hasn't been checked against measurements. Cells half as long again moved six curves' tops by 0.3% on average. A search on a wider grid, with about four times the points, found no lower unbroken path for any of 20 curves drawn at random.", "doubts": ["Some of these results are doubtful; see the notes after them."], "geometry_r2SCAN": {"vector_in_the_printed_cells_ang": [0.0, -4.208, 0.0], "its_length_ang": 4.208, "gap_between_the_atomic_planes_ang": 1.469}, "straight_path": {"highest_energy_mJ_per_m2": {"r2SCAN": 8531, "HSE06": 8657, "PBEsol": 8072, "LDA": 8324}, "agreement": "The methods agree on the sign. They span 585, or 7% of their mean size.", "its_share_of_the_vector": 0.38, "steepest_slope_at_a_calculated_point_r2SCAN_GPa": 89.1, "curve_r2SCAN": {"share_of_the_vector": [0.062, 0.125, 0.188, 0.25, 0.312, 0.375, 0.438, 0.5], "energy_mJ_per_m2": [848, 2930, 5213, 6334, 6390, 8531, 7220, 6746], "restoring_stress_GPa": [61.59, 89.1, 80.27, 3.67, 1.12, -56.22, -35.76, 0.0], "expansion_along_the_normal_ang": [0.01, 0.08, 0.2, 1.72, 2.34, 0.11, 0.1, 0.1], "gap_on_the_mesh_eV": [5.83, 4.93, 2.82, 2.52, 2.84, 0.78, 2.82, 3.39], "shortest_distance_across_the_plane_ang": ["B–N 1.52", "B–N 1.56", "B–N 1.71", "N–N 3.42", "N–N 3.94", "N–N 1.71", "N–N 1.56", "N–N 1.54"]}, "at_the_highest_point_r2SCAN": {"on_the_coarser_mesh_mJ_per_m2": 8531, "nearest_inequivalent_atoms": [{"element": "B", "height_ang": -1.46, "neighbours_ang": "2 N at 1.549, 1 N at 1.583, 1 N at 1.596", "bader_charge_e": 2.27}, {"element": "B", "height_ang": -0.89, "neighbours_ang": "2 N at 1.553, 1 N at 1.582, 1 B at 1.732", "bader_charge_e": 1.7}, {"element": "N", "height_ang": -0.76, "neighbours_ang": "2 B at 1.549, 1 B at 1.582, 1 N at 1.712", "bader_charge_e": -1.66}, {"element": "B", "height_ang": 0.76, "neighbours_ang": "2 N at 1.563, 1 N at 1.581, 1 B at 1.732", "bader_charge_e": 1.42}, {"element": "N", "height_ang": 0.87, "neighbours_ang": "2 B at 1.525, 1 B at 1.581, 1 N at 1.712", "bader_charge_e": -1.54}, {"element": "N", "height_ang": 1.49, "neighbours_ang": "3 B at 1.563, 1 B at 1.577", "bader_charge_e": -2.25}], "cell_ang": [[2.544, 0.0, 0.0], [0.0, 4.208, 0.0], [0.0, -1.578, 22.145]], "atoms_ang": ["B 0.000 -0.005 0.677", "N 0.000 2.627 0.673", "B 1.272 2.099 1.409", "N 1.272 0.523 1.410", "B 1.272 -0.005 2.882", "N 1.272 2.627 2.874", "B 0.000 2.099 3.610", "N 0.000 0.523 3.617", "B 0.000 -0.005 5.090", "N 0.000 2.627 5.071", "B 1.272 2.099 5.807", "N 1.272 0.523 5.830", "B 1.272 -0.005 7.307", "N 1.272 2.627 7.258", "B 0.000 2.099 7.994", "N 0.000 0.523 8.060", "B 0.000 -0.005 9.567", "N 0.000 2.627 9.420", "B 1.272 2.099 10.137", "N 1.272 0.523 10.276", "B 1.272 2.625 11.787", "N 1.272 1.049 11.905", "B 0.000 0.521 12.560", "N 0.000 3.153 12.525", "B 0.000 2.625 13.996", "N 0.000 1.049 14.013", "B 1.272 0.521 14.749", "N 1.272 3.153 14.741", "B 1.272 2.625 16.209", "N 1.272 1.049 16.210", "B 0.000 0.521 16.947", "N 0.000 -1.055 16.944", "B 0.000 2.625 18.414", "N 0.000 1.049 18.413", "B 1.272 0.521 19.149", "N 1.272 -1.055 19.148", "B 1.272 2.625 20.618", "N 1.272 1.049 20.616", "B 0.000 0.521 21.352", "N 0.000 -1.055 21.351"]}}, "free_path": "It leapt 1.4 Å sideways between two points, past a ridge that wasn't calculated, so it gives no barrier.", "perfect_crystal_r2SCAN": {"space_group": "P6_3mc (186)", "unstrained_cell_to_which_the_indices_refer": {"a_ang": 2.544, "b_ang": 2.544, "c_ang": 4.208, "alpha": 90.0, "beta": 90.0, "gamma": 120.0}, "bulk_modulus_at_fixed_shape_and_sites_GPa": 391, "unstrained_gap_eV": 5.74, "atoms": [{"element": "B", "neighbours_ang": "3 N at 1.561, 1 N at 1.576", "bader_charge_e": 2.26}, {"element": "N", "neighbours_ang": "3 B at 1.561, 1 B at 1.576", "bader_charge_e": -2.26}]}, "notes_on_the_results": {"doubts": ["The straight path has a cusp or a jump between two of its points, so its true top may lie between them.", "On the straight path the crystal came apart at 0.25 and 0.31 of the vector, so the energy there is that of two constrained faces, and no barrier to slip."]}, "run_times": ["r²SCAN relaxation of the perfect crystal, in the DFT code (4 atoms): 9 s on 8 vCPUs (AMD EPYC).", "a search of paths of slip on the learned potential PET-MAD (24 atoms): 121 s on 16 vCPUs (AMD EPYC).", "r²SCAN single points of the perfect crystal, in the DFT code (40 atoms): 120 s on 8 vCPUs (Intel Xeon).", "r²SCAN relaxations and single points along a slip, in the DFT code, 24 runs (40 atoms): 42 to 899 s each on 16 vCPUs (AMD EPYC, AMD EPYC 9755, AMD EPYC 9R45, Intel Xeon).", "HSE06 single points on r²SCAN's structures, in the DFT code (40 atoms): 288 s on 16 vCPUs (AMD EPYC 9755).", "PBEsol search for the perfect crystal's volume, in the DFT code (4 atoms): 8 s on 8 vCPUs (Intel Xeon).", "PBEsol single points on r²SCAN's structures, in the DFT code (40 atoms): 129 s on 16 vCPUs (Intel Xeon).", "LDA search for the perfect crystal's volume, in the DFT code (4 atoms): 10 s on 8 vCPUs (Intel Xeon).", "LDA single points on r²SCAN's structures, in the DFT code (40 atoms): 59 s on 16 vCPUs (AMD EPYC)."]}